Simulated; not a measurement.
{"formula": "Pd3Pt2Zn", "space_group": "Cmmm", "property": "plasma frequency and Fermi velocity", "method": {"name": "r²SCAN", "program": "The DFT code and BoltzTraP2 26.3.1", "known_error": "In our tests on 28 metals, its plasma frequencies missed the measured ones by 13% in the median and were mostly too high, most of all in the magnets Fe and FeSn, at 1.7 and 2.6 times the measured."}, "notes": ["BoltzTraP2 interpolated the bands from 2508 irreducible k-points. The sums over the Fermi surface are at 300 K, without spin–orbit coupling. The plasma frequency is Drude's, unscreened. All electrons are taken to have one mean free path λ, which isn't calculated. Correlations that make electrons heavier are left out."], "values": {"plasma_frequency_eV": 5.38, "rms_fermi_velocity_1e5_m_per_s": 4.31, "resistivity_times_mean_free_path_1e-16_ohm_m2": 8.7, "lowest_plasma_frequency_eV": 4.69, "highest_plasma_frequency_eV": 6.31, "resistivity_times_mean_free_path_along_best_axis_1e-16_ohm_m2": 6.45, "resistivity_times_mean_free_path_along_worst_axis_1e-16_ohm_m2": 11.6}, "structure": {"cell": {"a": 3.826, "b": 11.716, "c": 3.946}, "sites": [["Pd", "2a", 0, 0, 0], ["Pd", "4j", 0, 0.163, 0.5], ["Pt", "4i", 0, 0.3343, 0], ["Zn", "2c", 0.5, 0, 0.5]], "relaxed_in": "r²SCAN", "starting_structure": "a guess, made by putting other elements into another crystal's structure, and relaxing or resizing it with learned potentials"}, "ground_state": {"method": "r²SCAN", "program": "dft", "energy_above_hull_meV_per_atom": 5, "magnetic_order": "none"}, "notes_on_the_results": {"notes": ["The plasma frequency is 6.31 eV along a, 4.99 along c and 4.69 along b, with a root mean square of 5.38. On their own k-mesh, these sums have 0.88 states per eV and atom at the Fermi level.", "The resistivity times λ is 6.45 × 10⁻¹⁶ Ω m² along a, 9.68 along c and 11.6 along b, with a harmonic mean of 8.70."]}, "run_times": {"this_property": ["r²SCAN single point with band energies, 4 runs (6 atoms, 480 k-points): from 16 s (bands at 149 k-points) to 25 s (bands at 320 k-points) on 4 vCPUs (AMD EPYC), summing to 81 s.", "r²SCAN single point with band energies, 4 runs (6 atoms, 480 k-points): from 7 s (bands at 375 k-points) to 14 s (bands at 1,254 k-points) on 16 vCPUs (AMD EPYC), summing to 40 s.", "BoltzTraP2, band interpolation and Boltzmann transport, 4 runs (6 atoms): from 9 s (7 bands, 149 irreducible k-points) to 31 s (8 bands, 2,508 irreducible k-points) on 4 vCPUs (AMD EPYC), summing to 66 s.", "Together these used 20 vCPU-minutes."]}}